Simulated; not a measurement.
{"series": "Thermal ALD from Co(acac)2 and SiH3CH3", "what_changes": "the film or its face", "about": "These values are gathered from the members' own records, and the series may have further members that aren't given here. A pair of members is compared in the methods that have both. The methods disagree on it if two put it in opposite orders, each by more than any stated margin, and it's otherwise too close to tell if one is within that margin. Signs are counted likewise. A percentage is null where the mean size is within the margin. Agreement between methods doesn't show that they're right.", "quantities": [{"quantity": "the lowest temperature at which the precursor by itself goes on depositing its metal, or a carbide, nitride, oxide or phosphide of it, in K", "methods_and_checks": ["Our own mean-field simulations of thermal ALD on one face of the film, every 25 °C from 50 to 650 °C, with rate constants from plane-wave DFT: rev-vdW-DF2's structures and vibrations, and each functional's single points. Doses are 10 Pa of the precursor for 2 s and 100 Pa of each co-reactant for 10 s. optB88-vdW is close kin to rev-vdW-DF2, and RPBE has no dispersion, which can give a molecule a false barrier to landing. The model has only the film's own surface and buries free carbon only where a quantity says so, so it can miss the decomposition that ends a real window. It assumes that by-products never return, so that an uphill cycle can run, that a dose of Si or B limits itself, and that just one layer of a compound film can react in a cycle, and mixes freely. It also assumes that H and a co-reactant's own species don't crowd the precursor's, though in DFT's layers they do. Many windows rest on that, so a note gives rev-vdW-DF2's value with shared crowding where it differs. Each cycle has its own list of steps, whose choice can change a carbon-bearing precursor's growth hundreds of times, and decide whether there is any. A full layer can jam, since a step's products need their whole size in it, which can give a false lack of growth. Growth can be very sensitive to those sizes: making one residue 7% smaller cut one cycle's a hundredfold, and giving fragments that differ only in H their own sizes, in place of one, moved some onsets by over 200 K, in several functionals alike. Growth counts as the film's where it's near its composition, the precursor doesn't go on depositing with its residues, and no one foreign solid stays favoured, with over one atom a nm² of its foreign elements on the face, through all the doses (in unlimited growth, the precursor's) of the last cycle, or of most of the last ones where they swing. One usually is after some dose, so a real film may be impure. Growth doesn't count as self-limited where a longer dose of the precursor, or of a co-reactant with Al or Zn, was found to raise the deposit steeply, to several layers. All four functionals put every checked deposition from a halide, a carbonyl or RuO4 too far uphill, by about half of its enthalpy's mean size, so a lack of growth, or etching, may be false even where they agree. This model missed our pass mark against published processes (70% of each outcome right, and temperatures within 50 K, better than guessing their median and 75% in order). So did an earlier version, whose cases guided its changes. It ran at its own doses, on flat faces, and is fitted to no case, but wasn't built blind to any. Growth counted, self-limited or not, at any temperature that the paper tried, unless one foreign solid stayed favoured. The figures are rev-vdW-DF2's. Its new cases are too few for a pass. Of 6 processes that grew the metal, it grew it in 3, but all of those are just old cases with one more dose. In 6 that grew an oxide or a nitride, it grew no metal, but nothing else either. For 7 precursors, its temperatures of decomposition were a mean 219 K from the published ones (42% of the absolute temperature; +162 K with its sign), or 120 K (23%; +40 K) if their carbon can become graphite, against 85 K for guessing their median. Many of the published ones are only upper bounds, and one is disputed. On the old cases, which are no test of the changes, it grew the metal in 19 of the 24 that did (RPBE in 4, and rev-vdW-DF2 in 2 if every adsorbate crowds every other), and wrongly in 3 of the 11 that didn't. It was off by 78 K (16%; +58 K) in 18 lowest reported temperatures of growth, against 47 K for guessing, and by 267 K (50%; +255 K) in 8 of decomposition, or 126 K (24%; +37 K) with graphite, against 86 K. Temperatures outside 50 to 650 °C count as those ends, and without graphite 9 of the 15 precursors didn't decompose below 650 °C. Most of the processes that grew the metal burn the ligands of Ru, Rh or Ir, and none confirms the model's growth from a chloride, or of a silicide or an aluminide. The model also missed our pass mark on published processes for Co, Cu, Ni, Pt, W and four nitrides, with no silicide or aluminide among them. They were listed beforehand, but the model was then changed after runs on closely related cycles, and a few weren't calculated. In rev-vdW-DF2 it grew the metal in 13 of 15 that did (7 if every adsorbate crowds every other, and 4 in RPBE), though two of those were only a Cu precursor's own decomposition. The count stayed at 13 until more of nitrogen's steps were added, which made it 14, but that came after these results had been seen, so the gain is no test. It grew the metal in just 2 of 12 more that had been set aside as poorer tests. It grew a conducting nitride in 2 of 10 that did, and only from 450 °C. Of 28 that gave an oxide, another nitride or nothing, it wrongly grew the conductor in 11 (4 with that crowding), and nothing in 14. With O₂ or O₃ as the only co-reactant, all 12 processes of Co, Cu, Ni and W really gave oxides, but it gave the metal in 7. It was off by a mean 122 K (23% of the absolute temperature; +89 K with its sign) in 11 lowest reported temperatures of growth, most of all on the nitrides, against 79 K for guessing their median. In 11 temperatures of decomposition, many only bounds and none on Cu or Ni, it was off by 264 K (51%; +264 K), or 135 K (26%; +84 K) with graphite, against 66 K. Those figures count as 650 °C the 2 that didn't grow below that, and the 7 that didn't decompose (1 with graphite)."], "members": [{"member": "CoSi(100)", "note": "No temperature can be given in r²SCAN+rVV10, optB88-vdW and RPBE. With shared crowding, 648 K. Any metal from the precursor by itself grows at this compound face's rates, though it would soon cover the face, so such growth may be false. The precursor's carbon has no sink in the model's main runs, so any that stays shuts the face, and limits the growth by assumption. A lack of deposition by the precursor alone, or a window's upper end, is therefore no sign that it's stable. In the other limit, if its carbon can also become graphite with no barrier, which may be too easy, the precursor alone still stops up to 650 °C in rev-vdW-DF2. Other residues, or fragments that don't reach bare C, can still shut the face, so that is no sign of stability either. Each functional takes free Co(acac)2 at its own lowest spin, with 1 unpaired electron in rev-vdW-DF2, but 3 in r²SCAN+rVV10. On the face they all began from rev-vdW-DF2's spin, so one that favours another may bind it too weakly, by up to several tenths of an eV.", "rev-vdW-DF2": 773.0}, {"member": "CoSi₂(110)", "note": "No temperature can be given in rev-vdW-DF2, r²SCAN+rVV10, optB88-vdW and RPBE. The precursor's carbon has no sink in the model's main runs, so any that stays shuts the face, and limits the growth by assumption. A lack of deposition by the precursor alone, or a window's upper end, is therefore no sign that it's stable. In the other limit, if its carbon can also become graphite with no barrier, which may be too easy, the precursor alone still stops up to 650 °C in rev-vdW-DF2. Other residues, or fragments that don't reach bare C, can still shut the face, so that is no sign of stability either. Each functional takes free Co(acac)2 at its own lowest spin, with 1 unpaired electron in rev-vdW-DF2, but 3 in r²SCAN+rVV10. On the face they all began from rev-vdW-DF2's spin, so one that favours another may bind it too weakly, by up to several tenths of an eV."}, {"member": "CoSi₂(111)", "note": "No temperature can be given in RPBE. With shared crowding, 773 K. Any metal from the precursor by itself grows at this compound face's rates, though it would soon cover the face, so such growth may be false. The precursor's carbon has no sink in the model's main runs, so any that stays shuts the face, and limits the growth by assumption. A lack of deposition by the precursor alone, or a window's upper end, is therefore no sign that it's stable. In the other limit, if its carbon can also become graphite with no barrier, which may be too easy, the precursor alone still stops up to 650 °C in rev-vdW-DF2. Other residues, or fragments that don't reach bare C, can still shut the face, so that is no sign of stability either. Each functional takes free Co(acac)2 at its own lowest spin, with 1 unpaired electron in rev-vdW-DF2, but 3 in r²SCAN+rVV10. On the face they all began from rev-vdW-DF2's spin, so one that favours another may bind it too weakly, by up to several tenths of an eV. Near or below the simulated amounts of O*, DFT's layers rebuild the face or react, so their saturation is unsure, and a real face may go on reacting.", "rev-vdW-DF2": 748.0, "r²SCAN+rVV10": 823.0, "optB88-vdW": 798.0}]}, {"quantity": "the lowest temperature at which one dose of the precursor by itself leaves a C atom a nm² in broken ligands, in K", "methods_and_checks": ["Our own mean-field simulations of thermal ALD on one face of the film, every 25 °C from 50 to 650 °C, with rate constants from plane-wave DFT: rev-vdW-DF2's structures and vibrations, and each functional's single points. Doses are 10 Pa of the precursor for 2 s and 100 Pa of each co-reactant for 10 s. optB88-vdW is close kin to rev-vdW-DF2, and RPBE has no dispersion, which can give a molecule a false barrier to landing. The model has only the film's own surface and buries free carbon only where a quantity says so, so it can miss the decomposition that ends a real window. It assumes that by-products never return, so that an uphill cycle can run, that a dose of Si or B limits itself, and that just one layer of a compound film can react in a cycle, and mixes freely. It also assumes that H and a co-reactant's own species don't crowd the precursor's, though in DFT's layers they do. Many windows rest on that, so a note gives rev-vdW-DF2's value with shared crowding where it differs. Each cycle has its own list of steps, whose choice can change a carbon-bearing precursor's growth hundreds of times, and decide whether there is any. A full layer can jam, since a step's products need their whole size in it, which can give a false lack of growth. Growth can be very sensitive to those sizes: making one residue 7% smaller cut one cycle's a hundredfold, and giving fragments that differ only in H their own sizes, in place of one, moved some onsets by over 200 K, in several functionals alike. Growth counts as the film's where it's near its composition, the precursor doesn't go on depositing with its residues, and no one foreign solid stays favoured, with over one atom a nm² of its foreign elements on the face, through all the doses (in unlimited growth, the precursor's) of the last cycle, or of most of the last ones where they swing. One usually is after some dose, so a real film may be impure. Growth doesn't count as self-limited where a longer dose of the precursor, or of a co-reactant with Al or Zn, was found to raise the deposit steeply, to several layers. All four functionals put every checked deposition from a halide, a carbonyl or RuO4 too far uphill, by about half of its enthalpy's mean size, so a lack of growth, or etching, may be false even where they agree. This model missed our pass mark against published processes (70% of each outcome right, and temperatures within 50 K, better than guessing their median and 75% in order). So did an earlier version, whose cases guided its changes. It ran at its own doses, on flat faces, and is fitted to no case, but wasn't built blind to any. Growth counted, self-limited or not, at any temperature that the paper tried, unless one foreign solid stayed favoured. The figures are rev-vdW-DF2's. Its new cases are too few for a pass. Of 6 processes that grew the metal, it grew it in 3, but all of those are just old cases with one more dose. In 6 that grew an oxide or a nitride, it grew no metal, but nothing else either. For 7 precursors, its temperatures of decomposition were a mean 219 K from the published ones (42% of the absolute temperature; +162 K with its sign), or 120 K (23%; +40 K) if their carbon can become graphite, against 85 K for guessing their median. Many of the published ones are only upper bounds, and one is disputed. On the old cases, which are no test of the changes, it grew the metal in 19 of the 24 that did (RPBE in 4, and rev-vdW-DF2 in 2 if every adsorbate crowds every other), and wrongly in 3 of the 11 that didn't. It was off by 78 K (16%; +58 K) in 18 lowest reported temperatures of growth, against 47 K for guessing, and by 267 K (50%; +255 K) in 8 of decomposition, or 126 K (24%; +37 K) with graphite, against 86 K. Temperatures outside 50 to 650 °C count as those ends, and without graphite 9 of the 15 precursors didn't decompose below 650 °C. Most of the processes that grew the metal burn the ligands of Ru, Rh or Ir, and none confirms the model's growth from a chloride, or of a silicide or an aluminide. The model also missed our pass mark on published processes for Co, Cu, Ni, Pt, W and four nitrides, with no silicide or aluminide among them. They were listed beforehand, but the model was then changed after runs on closely related cycles, and a few weren't calculated. In rev-vdW-DF2 it grew the metal in 13 of 15 that did (7 if every adsorbate crowds every other, and 4 in RPBE), though two of those were only a Cu precursor's own decomposition. The count stayed at 13 until more of nitrogen's steps were added, which made it 14, but that came after these results had been seen, so the gain is no test. It grew the metal in just 2 of 12 more that had been set aside as poorer tests. It grew a conducting nitride in 2 of 10 that did, and only from 450 °C. Of 28 that gave an oxide, another nitride or nothing, it wrongly grew the conductor in 11 (4 with that crowding), and nothing in 14. With O₂ or O₃ as the only co-reactant, all 12 processes of Co, Cu, Ni and W really gave oxides, but it gave the metal in 7. It was off by a mean 122 K (23% of the absolute temperature; +89 K with its sign) in 11 lowest reported temperatures of growth, most of all on the nitrides, against 79 K for guessing their median. In 11 temperatures of decomposition, many only bounds and none on Cu or Ni, it was off by 264 K (51%; +264 K), or 135 K (26%; +84 K) with graphite, against 66 K. Those figures count as 650 °C the 2 that didn't grow below that, and the 7 that didn't decompose (1 with graphite)."], "members": [{"member": "CoSi(100)", "note": "None up to 923 K in RPBE. Perhaps lower in rev-vdW-DF2, r²SCAN+rVV10 and optB88-vdW. Any metal from the precursor by itself grows at this compound face's rates, though it would soon cover the face, so such growth may be false. The precursor's carbon has no sink in the model's main runs, so any that stays shuts the face, and limits the growth by assumption. A lack of deposition by the precursor alone, or a window's upper end, is therefore no sign that it's stable. In the other limit, if its carbon can also become graphite with no barrier, which may be too easy, the precursor alone still stops up to 650 °C in rev-vdW-DF2. Other residues, or fragments that don't reach bare C, can still shut the face, so that is no sign of stability either. Each functional takes free Co(acac)2 at its own lowest spin, with 1 unpaired electron in rev-vdW-DF2, but 3 in r²SCAN+rVV10. On the face they all began from rev-vdW-DF2's spin, so one that favours another may bind it too weakly, by up to several tenths of an eV.", "rev-vdW-DF2": 323.0, "r²SCAN+rVV10": 323.0, "optB88-vdW": 323.0}, {"member": "CoSi₂(110)", "note": "None up to 923 K in RPBE. Perhaps lower in rev-vdW-DF2, r²SCAN+rVV10 and optB88-vdW. The precursor's carbon has no sink in the model's main runs, so any that stays shuts the face, and limits the growth by assumption. A lack of deposition by the precursor alone, or a window's upper end, is therefore no sign that it's stable. In the other limit, if its carbon can also become graphite with no barrier, which may be too easy, the precursor alone still stops up to 650 °C in rev-vdW-DF2. Other residues, or fragments that don't reach bare C, can still shut the face, so that is no sign of stability either. Each functional takes free Co(acac)2 at its own lowest spin, with 1 unpaired electron in rev-vdW-DF2, but 3 in r²SCAN+rVV10. On the face they all began from rev-vdW-DF2's spin, so one that favours another may bind it too weakly, by up to several tenths of an eV.", "rev-vdW-DF2": 323.0, "r²SCAN+rVV10": 323.0, "optB88-vdW": 323.0}, {"member": "CoSi₂(111)", "note": "None up to 923 K in RPBE. Perhaps lower in rev-vdW-DF2, r²SCAN+rVV10 and optB88-vdW. Any metal from the precursor by itself grows at this compound face's rates, though it would soon cover the face, so such growth may be false. The precursor's carbon has no sink in the model's main runs, so any that stays shuts the face, and limits the growth by assumption. A lack of deposition by the precursor alone, or a window's upper end, is therefore no sign that it's stable. In the other limit, if its carbon can also become graphite with no barrier, which may be too easy, the precursor alone still stops up to 650 °C in rev-vdW-DF2. Other residues, or fragments that don't reach bare C, can still shut the face, so that is no sign of stability either. Each functional takes free Co(acac)2 at its own lowest spin, with 1 unpaired electron in rev-vdW-DF2, but 3 in r²SCAN+rVV10. On the face they all began from rev-vdW-DF2's spin, so one that favours another may bind it too weakly, by up to several tenths of an eV. Near or below the simulated amounts of O*, DFT's layers rebuild the face or react, so their saturation is unsure, and a real face may go on reacting.", "rev-vdW-DF2": 323.0, "r²SCAN+rVV10": 323.0, "optB88-vdW": 323.0}], "agreement": {"margin": 25.0, "all methods": {"on_each_member's_sign": {"agree": 3, "disagree": 0}, "on_each_pair's_order": {"agree": 0, "disagree": 0, "too_close_to_tell": 3}}, "r²SCAN+rVV10 against rev-vdW-DF2": {"on_each_member's_sign": {"agree": 3, "disagree": 0}, "on_each_pair's_order": {"agree": 0, "disagree": 0, "too_close_to_tell": 3}, "mean_difference": 0.0, "mean_absolute_difference_as_percent_of_the_mean_size": 0.0, "mean_absolute_difference_in_changes_between_members_as_percent_of_their_mean_size": null}, "optB88-vdW against rev-vdW-DF2": {"on_each_member's_sign": {"agree": 3, "disagree": 0}, "on_each_pair's_order": {"agree": 0, "disagree": 0, "too_close_to_tell": 3}, "mean_difference": 0.0, "mean_absolute_difference_as_percent_of_the_mean_size": 0.0, "mean_absolute_difference_in_changes_between_members_as_percent_of_their_mean_size": null}}}, {"quantity": "the width of the film's window of self-limited growth up to 400 °C, in K (25 for each temperature in it)", "methods_and_checks": ["Our own mean-field simulations of thermal ALD on one face of the film, every 25 °C from 50 to 650 °C, with rate constants from plane-wave DFT: rev-vdW-DF2's structures and vibrations, and each functional's single points. Doses are 10 Pa of the precursor for 2 s and 100 Pa of each co-reactant for 10 s. optB88-vdW is close kin to rev-vdW-DF2, and RPBE has no dispersion, which can give a molecule a false barrier to landing. The model has only the film's own surface and buries free carbon only where a quantity says so, so it can miss the decomposition that ends a real window. It assumes that by-products never return, so that an uphill cycle can run, that a dose of Si or B limits itself, and that just one layer of a compound film can react in a cycle, and mixes freely. It also assumes that H and a co-reactant's own species don't crowd the precursor's, though in DFT's layers they do. Many windows rest on that, so a note gives rev-vdW-DF2's value with shared crowding where it differs. Each cycle has its own list of steps, whose choice can change a carbon-bearing precursor's growth hundreds of times, and decide whether there is any. A full layer can jam, since a step's products need their whole size in it, which can give a false lack of growth. Growth can be very sensitive to those sizes: making one residue 7% smaller cut one cycle's a hundredfold, and giving fragments that differ only in H their own sizes, in place of one, moved some onsets by over 200 K, in several functionals alike. Growth counts as the film's where it's near its composition, the precursor doesn't go on depositing with its residues, and no one foreign solid stays favoured, with over one atom a nm² of its foreign elements on the face, through all the doses (in unlimited growth, the precursor's) of the last cycle, or of most of the last ones where they swing. One usually is after some dose, so a real film may be impure. Growth doesn't count as self-limited where a longer dose of the precursor, or of a co-reactant with Al or Zn, was found to raise the deposit steeply, to several layers. All four functionals put every checked deposition from a halide, a carbonyl or RuO4 too far uphill, by about half of its enthalpy's mean size, so a lack of growth, or etching, may be false even where they agree. This model missed our pass mark against published processes (70% of each outcome right, and temperatures within 50 K, better than guessing their median and 75% in order). So did an earlier version, whose cases guided its changes. It ran at its own doses, on flat faces, and is fitted to no case, but wasn't built blind to any. Growth counted, self-limited or not, at any temperature that the paper tried, unless one foreign solid stayed favoured. The figures are rev-vdW-DF2's. Its new cases are too few for a pass. Of 6 processes that grew the metal, it grew it in 3, but all of those are just old cases with one more dose. In 6 that grew an oxide or a nitride, it grew no metal, but nothing else either. For 7 precursors, its temperatures of decomposition were a mean 219 K from the published ones (42% of the absolute temperature; +162 K with its sign), or 120 K (23%; +40 K) if their carbon can become graphite, against 85 K for guessing their median. Many of the published ones are only upper bounds, and one is disputed. On the old cases, which are no test of the changes, it grew the metal in 19 of the 24 that did (RPBE in 4, and rev-vdW-DF2 in 2 if every adsorbate crowds every other), and wrongly in 3 of the 11 that didn't. It was off by 78 K (16%; +58 K) in 18 lowest reported temperatures of growth, against 47 K for guessing, and by 267 K (50%; +255 K) in 8 of decomposition, or 126 K (24%; +37 K) with graphite, against 86 K. Temperatures outside 50 to 650 °C count as those ends, and without graphite 9 of the 15 precursors didn't decompose below 650 °C. Most of the processes that grew the metal burn the ligands of Ru, Rh or Ir, and none confirms the model's growth from a chloride, or of a silicide or an aluminide. The model also missed our pass mark on published processes for Co, Cu, Ni, Pt, W and four nitrides, with no silicide or aluminide among them. They were listed beforehand, but the model was then changed after runs on closely related cycles, and a few weren't calculated. In rev-vdW-DF2 it grew the metal in 13 of 15 that did (7 if every adsorbate crowds every other, and 4 in RPBE), though two of those were only a Cu precursor's own decomposition. The count stayed at 13 until more of nitrogen's steps were added, which made it 14, but that came after these results had been seen, so the gain is no test. It grew the metal in just 2 of 12 more that had been set aside as poorer tests. It grew a conducting nitride in 2 of 10 that did, and only from 450 °C. Of 28 that gave an oxide, another nitride or nothing, it wrongly grew the conductor in 11 (4 with that crowding), and nothing in 14. With O₂ or O₃ as the only co-reactant, all 12 processes of Co, Cu, Ni and W really gave oxides, but it gave the metal in 7. It was off by a mean 122 K (23% of the absolute temperature; +89 K with its sign) in 11 lowest reported temperatures of growth, most of all on the nitrides, against 79 K for guessing their median. In 11 temperatures of decomposition, many only bounds and none on Cu or Ni, it was off by 264 K (51%; +264 K), or 135 K (26%; +84 K) with graphite, against 66 K. Those figures count as 650 °C the 2 that didn't grow below that, and the 7 that didn't decompose (1 with graphite)."], "members": [{"member": "CoSi(100)", "note": "Any metal from the precursor by itself grows at this compound face's rates, though it would soon cover the face, so such growth may be false. The precursor's carbon has no sink in the model's main runs, so any that stays shuts the face, and limits the growth by assumption. A lack of deposition by the precursor alone, or a window's upper end, is therefore no sign that it's stable. In the other limit, if its carbon can also become graphite with no barrier, which may be too easy, the precursor alone still stops up to 650 °C in rev-vdW-DF2. Other residues, or fragments that don't reach bare C, can still shut the face, so that is no sign of stability either. Each functional takes free Co(acac)2 at its own lowest spin, with 1 unpaired electron in rev-vdW-DF2, but 3 in r²SCAN+rVV10. On the face they all began from rev-vdW-DF2's spin, so one that favours another may bind it too weakly, by up to several tenths of an eV. ", "rev-vdW-DF2": 0.0, "r²SCAN+rVV10": 0.0, "optB88-vdW": 0.0, "RPBE": 0.0}, {"member": "CoSi₂(110)", "note": "The precursor's carbon has no sink in the model's main runs, so any that stays shuts the face, and limits the growth by assumption. A lack of deposition by the precursor alone, or a window's upper end, is therefore no sign that it's stable. In the other limit, if its carbon can also become graphite with no barrier, which may be too easy, the precursor alone still stops up to 650 °C in rev-vdW-DF2. Other residues, or fragments that don't reach bare C, can still shut the face, so that is no sign of stability either. Each functional takes free Co(acac)2 at its own lowest spin, with 1 unpaired electron in rev-vdW-DF2, but 3 in r²SCAN+rVV10. On the face they all began from rev-vdW-DF2's spin, so one that favours another may bind it too weakly, by up to several tenths of an eV.", "rev-vdW-DF2": 0.0, "r²SCAN+rVV10": 0.0, "optB88-vdW": 0.0, "RPBE": 0.0}, {"member": "CoSi₂(111)", "note": "Any metal from the precursor by itself grows at this compound face's rates, though it would soon cover the face, so such growth may be false. The precursor's carbon has no sink in the model's main runs, so any that stays shuts the face, and limits the growth by assumption. A lack of deposition by the precursor alone, or a window's upper end, is therefore no sign that it's stable. In the other limit, if its carbon can also become graphite with no barrier, which may be too easy, the precursor alone still stops up to 650 °C in rev-vdW-DF2. Other residues, or fragments that don't reach bare C, can still shut the face, so that is no sign of stability either. Each functional takes free Co(acac)2 at its own lowest spin, with 1 unpaired electron in rev-vdW-DF2, but 3 in r²SCAN+rVV10. On the face they all began from rev-vdW-DF2's spin, so one that favours another may bind it too weakly, by up to several tenths of an eV. Near or below the simulated amounts of O*, DFT's layers rebuild the face or react, so their saturation is unsure, and a real face may go on reacting.", "rev-vdW-DF2": 0.0, "r²SCAN+rVV10": 0.0, "optB88-vdW": 0.0, "RPBE": 0.0}], "agreement": {"margin": 25.0, "all methods but RPBE": {"on_each_member's_sign": {"agree": 0, "disagree": 0, "too_close_to_tell": 3}, "on_each_pair's_order": {"agree": 0, "disagree": 0, "too_close_to_tell": 3}}, "all methods": {"on_each_member's_sign": {"agree": 0, "disagree": 0, "too_close_to_tell": 3}, "on_each_pair's_order": {"agree": 0, "disagree": 0, "too_close_to_tell": 3}}, "r²SCAN+rVV10 against rev-vdW-DF2": {"on_each_member's_sign": {"agree": 0, "disagree": 0, "too_close_to_tell": 3}, "on_each_pair's_order": {"agree": 0, "disagree": 0, "too_close_to_tell": 3}, "mean_difference": 0.0, "mean_absolute_difference_as_percent_of_the_mean_size": null, "mean_absolute_difference_in_changes_between_members_as_percent_of_their_mean_size": null}, "optB88-vdW against rev-vdW-DF2": {"on_each_member's_sign": {"agree": 0, "disagree": 0, "too_close_to_tell": 3}, "on_each_pair's_order": {"agree": 0, "disagree": 0, "too_close_to_tell": 3}, "mean_difference": 0.0, "mean_absolute_difference_as_percent_of_the_mean_size": null, "mean_absolute_difference_in_changes_between_members_as_percent_of_their_mean_size": null}, "RPBE against rev-vdW-DF2": {"on_each_member's_sign": {"agree": 0, "disagree": 0, "too_close_to_tell": 3}, "on_each_pair's_order": {"agree": 0, "disagree": 0, "too_close_to_tell": 3}, "mean_difference": 0.0, "mean_absolute_difference_as_percent_of_the_mean_size": null, "mean_absolute_difference_in_changes_between_members_as_percent_of_their_mean_size": null}}}]}